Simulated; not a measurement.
{"formula": "PdSb2O6", "space_group": "P4_2/mnm", "property": "dielectric response", "method": {"name": "PBEsol+U (U = 3.5 eV on Pd) perturbation theory, at 0 K", "program": "dft", "known_error": "In our tests of PBEsol on magnetic insulators, nearly all with a U, the electronic permittivity was typically 17% above the measured one (17 crystals, whose mean errors ran from 5 to 40%), and the static one typically 15% off, mostly too high, and at worst by about 43% (19, many measured at room temperature), but no tested crystal had a moment on a 4d or 5d metal."}, "notes": ["The values leave out spin–orbit coupling.", "The remaining notes are on the crystal's structure and ground state.", "r²SCAN can choose the wrong magnetic order, or give one to a crystal that really has none."], "caution": "Some of these results are doubtful; see the notes after them.", "values": {"static_permittivity": null, "electronic_permittivity": null, "ionic_permittivity": null, "refractive_index": null, "principal_refractive_indices": null, "birefringence": null, "reflectance_below_the_gap": null, "electronic_polarisability_Å3_per_formula_unit": null, "static_permittivity_tensor": null, "electronic_permittivity_tensor": null, "born_charges_e": null, "infrared_active_frequencies_cm-1": null, "permittivity_that_each_adds": null, "other_optical_frequencies_cm-1": null, "highest_polar_longitudinal_frequency_cm-1": null}, "structure": {"cell": {"a": 4.765, "c": 9.474}, "sites": [["Pd", "2a", 0, 0, 0], ["Sb", "4e", 0, 0, 0.3321], ["O", "4f", 0.3182, 0.3182, 0], ["O", "8j", 0.2962, 0.2962, 0.3199]], "relaxed_in": "r²SCAN", "starting_structure": "a guess, made by putting other elements into another crystal's structure, and relaxing or resizing it with learned potentials"}, "ground_state": {"method": "r²SCAN", "program": "dft", "energy_above_hull_meV_per_atom": 0, "magnetic_order": "antiferromagnetic"}, "notes_on_the_results": {"notes": ["Those differ slightly, which adds to the error of any difference between the runs, and can by itself fail a check.", "No permittivity is given. In r²SCAN the gap is under 0.3 eV, so the crystal was relaxed again in PBEsol+U, with a U of 3.5 eV on Pd. These results are for that crystal, and the structure that is given is the one from which it began. The new cell is 0.5% larger. In PBEsol+U the crystal has no gap, so it screens a steady field completely.", "The remaining notes are on the crystal's structure and ground state.", "The ground state's band edges weren't searched for again with spin–orbit coupling, so its gap with that may be too wide.", "Without a U, the gap in r²SCAN of a compound with moments on an open d shell can be several times too narrow."]}, "run_times": {"this_property": ["PBEsol+U single point, 5 runs (36 atoms, 24 k-points, spin-polarised): 40 to 94 s each on 4 vCPUs (Intel Xeon), summing to 5.3 min.", "PBEsol+U single point (36 atoms, 224 k-points, spin-polarised): 89 s on 16 vCPUs (Intel Xeon).", "PBEsol+U search for the lowest filling of the orbitals (36 atoms, 12 k-points, spin-polarised, light settings): 46 s on 4 vCPUs (Intel Xeon).", "PBEsol+U single point (36 atoms, 24 k-points, spin-polarised): 82 s on 4 vCPUs (Intel Xeon).", "PBEsol+U relaxation (36 atoms, 90 k-points, spin-polarised, 6 steps): 62 s on 16 vCPUs (Intel Xeon).", "PBEsol+U single point with band energies, 3 runs (36 atoms, 224 k-points, spin-polarised): from 31 s (bands at 19 k-points) to 3.0 min (bands at 120 k-points) on 16 vCPUs, summing to 4.9 min.", "Together these used 2.5 vCPU-hours."]}}